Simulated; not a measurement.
{"material": "P4₂/mnm MgF₂(110) on Pm-3m Ca₃PN(110)", "family": "junctions of semiconductors and insulators", "design": {"substrate": "Ca3PN", "film": "MgF2", "fit": 1}, "method": "One abrupt interface between two stoichiometric slabs in vacuum, at 0 K, with the film strained to the substrate. Indices are on the axes of each space group's standard setting. Each crystal was relaxed beforehand in r²SCAN+rVV10 in VASP. The learned potential PET-MAD ranked its faces and endings, and with D3 chose the arrangement, and but for magnetic metals and some other magnets set the film's thinning and inner displacements and each slab's far face, which DFT holds as they are. r²SCAN+rVV10 in our DFT code (PAW, 480 eV, dipole correction) relaxed up to 6 Å on each side of the interface, and the same atoms of each slab alone, for up to three pairs of endings. The values are those of the pair with the highest work of separation less the cost of its two cuts, which is the potential's less what the bare slabs gain in DFT. Band edges are those of the unstrained bulk crystals in HSE06, plus any spin–orbit shift from r²SCAN in VASP, lined up by the atoms' potentials in each slab's middle, and followed to the interface along any field there.", "check_against_measurements": {"summary": "The valence offsets were compared with published measurements on 103 pairs, whatever face was measured, and the conduction offsets on 40, many of them derived from measured gaps. They were 0.91 and 0.93 eV off (root mean square). Half of the valence offsets were within 0.38 eV, but 19 missed by over 1 eV, and the worst by 3.9 eV. Sorted afterwards, those with a face that is said to be made neutral by a partly filled plane, or with a warning of a field, did no better than predicting no change, and those with a gap of over 6 eV were about 1.2 eV off. The work and the dipole are unchecked. About a fifth of the library was added after this comparison: most of its magnets, ordered alloys and semimetals, every crystal of over 24 atoms, and those with Pr, Nd or a noble gas.", "properties": {"valence offset": {"bar": "missed, with a mean error in a change of 0.92 eV, against a bar of 0.35 and 1.76 for predicting no change", "least_change_taken_as_resolved": "0.95 eV"}, "conduction offset": {"bar": "missed, with a mean error in a change of 0.70 eV, against a bar of 0.35 and 1.42 for predicting no change", "least_change_taken_as_resolved": "0.95 eV"}}}, "warnings": ["Nothing tests how far the two crystals would react in time, or whether this interface could be grown. Other faces, endings or oxygen contents can give very different values."], "caution": "Some of these results are doubtful; see the notes after them.", "substrate": {"formula": "Ca3PN", "space_group": "Pm-3m", "lattice_lengths_A": [4.697, 4.697, 4.697], "face": "(110)", "cells_in_the_ending": 1, "outer_planes_before_relaxing": "Ca, CaPN at 1.7 Å (the cut goes through a plane of Ca₂, and leaves it partly filled, with Ca)", "on_the_relaxed_bare_face": "each element's outermost atom lies at a depth of 0.0 Å for Ca, 1.0 Å for N and 1.3 Å for P", "hse06_gap_eV": 1.62, "r2scan_rvv10_gap_without_spin_orbit_coupling_eV": 1.11, "spin_orbit_coupling_included": false, "bare_ionisation_energy_eV": 2.18, "bare_electron_affinity_eV": 0.56}, "film": {"formula": "MgF2", "space_group": "P4_2/mnm", "lattice_lengths_A": [4.586, 4.586, 3.027], "face": "(110)", "cells_in_the_ending": 1, "outer_planes_before_relaxing": "F, Mg₂F₂ at 1.3 Å, F at 2.6 Å", "on_the_relaxed_bare_face": "each element's outermost atom lies at a depth of 0.0 Å for F and 1.1 Å for Mg", "note": "The lattice lengths are the unstrained crystal's, and the bare levels the strained film's.", "hse06_gap_eV": 9.63, "r2scan_rvv10_gap_without_spin_orbit_coupling_eV": 8.14, "spin_orbit_coupling_included": false, "bare_ionisation_energy_eV": 11.11, "bare_electron_affinity_eV": 1.47}, "fit": "3 cells of MgF₂(110) on 2 of Ca₃PN(110), with [1-10] along [1-10], in 62.4 Å² and 178 atoms; the film is strained by +3.5% and +2.4% in the plane and −1.0% along its normal", "values": {"valence_offset_eV": -7.26, "conduction_offset_eV": 0.76, "work_of_separation_J_per_m2": 0.77, "shortest_distance_across_A": 2.32, "interface_dipole_eV": 1.67, "alignment": "straddling (type I), with the lower conduction edge in Ca₃PN and the higher valence edge in Ca₃PN"}, "standard_errors": {}, "definitions": {"valence_offset_eV": "The film's valence edge less the substrate's.", "conduction_offset_eV": "The film's conduction edge less the substrate's.", "work_of_separation_J_per_m2": "The energy to part the interface into two relaxed slabs, with the film still strained.", "shortest_distance_across_A": "The shortest distance between an atom of the substrate and one of the film.", "interface_dipole_eV": "How far joining raises the film's levels against the substrate's, from where a common vacuum level puts them."}, "search": ["the learned potential PET-MAD, with D3's dispersion, relaxed 32 placings, and has a work of separation of 0.95 J/m² for this one", "Ca₃PN ends, before relaxing and in one cell of its face, in Ca, CaPN at 1.7 Å (the cut goes through a plane of Ca₂, and leaves it partly filled, with Ca)", "MgF₂ ends, before relaxing and in one cell of its face, in F, Mg₂F₂ at 1.3 Å, F at 2.6 Å"], "other_endings": [], "bonding": "shortest distance across 2.32 Å (F–Ca, the film's atom first); contacts within 1.17 times their covalent radii and 0.7 Å of both atoms' shortest: F–Ca 11.2 per nm² at 2.32–2.50 Å", "structure": {"cell_A": [[0.0, 6.643, 0.0], [-9.395, 0.0, 0.0], [0.0, 0.0, 56.0]], "symbols": "Ca Ca P N Ca Ca Ca P N Ca Ca Ca P N Ca Ca Ca P N Ca Ca Ca P N Ca Ca Ca P N Ca Ca Ca P N Ca Ca Ca P N Ca Ca Ca P N Ca Ca Ca P N Ca Ca Ca P N Ca Ca Ca P N Ca Ca Ca P N Ca Ca Ca P N Ca F Mg Mg F F F F Mg Mg F F F F Mg Mg F F F F Mg Mg F F F F Mg Mg F F F F Mg Mg F F F F Mg Mg F F F F Mg Mg F F F F Mg Mg F F F F Mg Mg F F F F Mg Mg F F F F Mg Mg F F F F Mg Mg F F F F Mg Mg F F F F Mg Mg F F F F Mg Mg F F F F Mg Mg F F F F Mg Mg F F F", "substrate_atoms": 70, "positions_from_the_learned_potential_A": [[-2.35, 5.43, 6.94], [-4.7, 3.08, 7.97], [-4.7, 6.52, 8.28], [-2.35, 3.47, 8.0], [-2.35, 1.42, 9.46], [-2.35, 4.7, 9.97], [-4.7, 0.04, 11.37], [-4.7, 3.27, 11.43], [-2.35, 6.62, 11.35], [-2.35, 4.98, 13.01], [-2.35, 1.66, 13.01], [-4.7, 3.32, 14.67], [-4.7, 0.0, 14.67], [-2.35, 3.32, 14.67], [-2.35, 1.66, 16.33], [-2.35, 4.98, 16.33], [-4.7, 0.0, 17.99], [-4.7, 3.32, 17.99], [-2.35, 0.0, 17.99], [-2.35, 4.98, 19.65], [-2.35, 1.66, 19.65], [-4.7, 3.32, 21.31], [-4.7, 0.0, 21.31], [-2.35, 3.32, 21.31], [-2.35, 1.66, 22.97], [-2.35, 4.98, 22.97], [-4.7, 0.06, 24.44], [-4.7, 3.26, 24.28], [-2.4, 6.54, 24.78], [-2.4, 4.31, 25.84], [-2.55, 1.09, 26.89], [-4.7, 3.0, 28.63], [-4.7, 0.01, 28.86], [-2.39, 3.23, 27.79], [-2.23, 5.07, 29.08], [-7.05, 5.43, 6.94], [-0.0, 3.08, 7.97], [-0.01, 6.52, 8.28], [-7.05, 3.47, 8.0], [-7.05, 1.42, 9.46], [-7.05, 4.7, 9.97], [-0.0, 0.04, 11.37], [-0.01, 3.27, 11.43], [-7.05, 6.62, 11.35], [-7.05, 4.98, 13.01], [-7.05, 1.66, 13.01], [0.0, 3.32, 14.67], [0.0, 0.0, 14.67], [-7.05, 3.32, 14.67], [-7.05, 1.66, 16.33], [-7.05, 4.98, 16.33], [0.0, 0.0, 17.99], [0.0, 3.32, 17.99], [-7.05, 0.0, 17.99], [-7.05, 4.98, 19.65], [-7.05, 1.66, 19.65], [0.0, 3.32, 21.31], [0.0, 0.0, 21.31], [-7.05, 3.32, 21.31], [-7.05, 1.66, 22.97], [-7.05, 4.98, 22.97], [-0.0, 0.06, 24.87], [-0.0, 3.29, 24.38], [-7.0, 6.54, 24.78], [-7.0, 4.31, 25.84], [-6.86, 1.09, 26.89], [-0.0, 2.86, 28.05], [-0.01, 6.56, 28.03], [-7.02, 3.24, 27.79], [-7.18, 5.07, 29.07], [-0.03, 0.23, 49.06], [-0.02, 3.55, 47.71], [-1.59, 0.22, 47.95], [-1.58, 2.31, 47.9], [-1.58, 4.78, 47.9], [-0.03, 0.22, 46.55], [-0.02, 3.55, 45.8], [-0.02, 0.22, 44.59], [-1.59, 3.55, 44.52], [-1.59, 5.56, 44.56], [-1.59, 1.54, 44.56], [-0.02, 3.55, 43.29], [-0.02, 0.23, 42.59], [-0.02, 3.55, 41.34], [-1.59, 0.22, 41.34], [-1.59, 2.24, 41.34], [-1.59, 4.85, 41.34], [-0.02, 0.22, 40.08], [-0.02, 3.55, 39.38], [-0.02, 0.22, 38.13], [-1.59, 3.55, 38.13], [-1.59, 5.57, 38.13], [-1.59, 1.53, 38.13], [-0.02, 3.55, 36.87], [-0.02, 0.23, 36.17], [-0.02, 3.55, 34.94], [-1.58, 0.23, 34.93], [-1.56, 2.24, 34.89], [-1.57, 4.86, 34.89], [-0.02, 0.19, 33.53], [-0.02, 3.55, 32.91], [-0.02, 0.22, 31.54], [-1.59, 3.46, 31.72], [-1.64, 5.57, 31.4], [-1.6, 1.48, 31.52], [-0.02, 3.58, 30.37], [-3.16, 0.23, 49.06], [-3.15, 3.55, 47.71], [-4.72, 0.22, 47.95], [-4.72, 2.31, 47.9], [-4.72, 4.78, 47.9], [-3.16, 0.22, 46.55], [-3.15, 3.55, 45.8], [-3.15, 0.22, 44.59], [-4.72, 3.55, 44.52], [-4.72, 5.56, 44.56], [-4.72, 1.54, 44.56], [-3.15, 3.55, 43.29], [-3.15, 0.23, 42.59], [-3.15, 3.55, 41.34], [-4.72, 0.22, 41.34], [-4.72, 2.24, 41.34], [-4.72, 4.85, 41.34], [-3.15, 0.22, 40.08], [-3.15, 3.55, 39.38], [-3.15, 0.22, 38.13], [-4.72, 3.55, 38.13], [-4.72, 5.57, 38.13], [-4.72, 1.53, 38.13], [-3.15, 3.55, 36.87], [-3.15, 0.23, 36.17], [-3.13, 3.55, 34.97], [-4.72, 0.23, 34.92], [-4.72, 2.25, 34.87], [-4.72, 4.85, 34.85], [-3.09, 0.25, 33.62], [-3.06, 3.55, 33.03], [-3.25, 0.31, 31.66], [-4.72, 3.65, 31.97], [-4.72, 5.62, 31.95], [-4.72, 1.63, 31.85], [-3.28, 3.62, 30.58], [-6.29, 0.23, 49.06], [-6.28, 3.55, 47.71], [-7.85, 0.22, 47.95], [-7.85, 2.31, 47.9], [-7.85, 4.78, 47.9], [-6.29, 0.22, 46.55], [-6.28, 3.55, 45.8], [-6.29, 0.22, 44.59], [-7.85, 3.55, 44.52], [-7.85, 5.56, 44.56], [-7.85, 1.54, 44.56], [-6.29, 3.55, 43.29], [-6.29, 0.23, 42.59], [-6.29, 3.55, 41.34], [-7.85, 0.22, 41.34], [-7.85, 2.24, 41.34], [-7.85, 4.85, 41.34], [-6.29, 0.22, 40.08], [-6.29, 3.55, 39.38], [-6.29, 0.22, 38.13], [-7.85, 3.55, 38.13], [-7.85, 5.57, 38.13], [-7.85, 1.53, 38.13], [-6.29, 3.55, 36.87], [-6.29, 0.23, 36.17], [-6.31, 3.55, 34.97], [-7.87, 0.22, 34.93], [-7.88, 2.24, 34.89], [-7.87, 4.86, 34.89], [-6.34, 0.25, 33.62], [-6.38, 3.55, 33.03], [-6.19, 0.31, 31.68], [-7.84, 3.46, 31.72], [-7.78, 5.57, 31.4], [-7.83, 1.48, 31.52], [-6.15, 3.62, 30.58]], "relaxed_positions_A": [[-2.35, 5.43, 6.94], [-4.7, 3.08, 7.97], [-4.7, 6.52, 8.28], [-2.35, 3.47, 8.0], [-2.35, 1.42, 9.46], [-2.35, 4.7, 9.97], [-4.7, 0.04, 11.37], [-4.7, 3.27, 11.43], [-2.35, 6.62, 11.35], [-2.35, 4.98, 13.01], [-2.35, 1.66, 13.01], [-4.7, 3.32, 14.67], [-4.7, 0.0, 14.67], [-2.35, 3.32, 14.67], [-2.35, 1.66, 16.33], [-2.35, 4.98, 16.33], [-4.7, 0.0, 17.99], [-4.7, 3.32, 17.99], [-2.35, 0.0, 17.99], [-2.35, 4.98, 19.65], [-2.35, 1.66, 19.65], [-4.7, 3.32, 21.31], [-4.7, 0.0, 21.31], [-2.35, 3.32, 21.31], [-2.35, 1.66, 22.97], [-2.35, 4.98, 22.97], [-4.7, 0.1, 24.44], [-4.7, 3.2, 24.29], [-2.41, 6.51, 24.86], [-2.45, 4.27, 25.82], [-2.53, 1.08, 26.96], [-4.7, 3.0, 28.65], [-4.7, 0.04, 28.99], [-2.4, 3.25, 27.8], [-2.26, 5.07, 29.09], [-7.05, 5.43, 6.94], [-0.0, 3.08, 7.97], [-0.01, 6.52, 8.28], [-7.05, 3.47, 8.0], [-7.05, 1.42, 9.46], [-7.05, 4.7, 9.97], [-0.0, 0.04, 11.37], [-0.01, 3.27, 11.43], [-7.05, 6.62, 11.35], [-7.05, 4.98, 13.01], [-7.05, 1.66, 13.01], [0.0, 3.32, 14.67], [0.0, 0.0, 14.67], [-7.05, 3.32, 14.67], [-7.05, 1.66, 16.33], [-7.05, 4.98, 16.33], [0.0, 0.0, 17.99], [0.0, 3.32, 17.99], [-7.05, 0.0, 17.99], [-7.05, 4.98, 19.65], [-7.05, 1.66, 19.65], [0.0, 3.32, 21.31], [0.0, 0.0, 21.31], [-7.05, 3.32, 21.31], [-7.05, 1.66, 22.97], [-7.05, 4.98, 22.97], [-0.0, 0.03, 24.89], [-0.0, 3.27, 24.43], [-6.99, 6.51, 24.86], [-6.95, 4.27, 25.82], [-6.87, 1.08, 26.96], [-0.0, 2.94, 28.02], [-0.01, 6.65, 28.3], [-7.0, 3.26, 27.8], [-7.15, 5.07, 29.09], [-0.02, 0.23, 49.04], [-0.01, 3.55, 47.69], [-1.58, 0.23, 47.93], [-1.58, 2.31, 47.88], [-1.58, 4.79, 47.88], [-0.02, 0.23, 46.53], [-0.01, 3.55, 45.78], [-0.02, 0.23, 44.57], [-1.58, 3.55, 44.5], [-1.58, 5.56, 44.54], [-1.58, 1.54, 44.54], [-0.02, 3.55, 43.27], [-0.02, 0.23, 42.57], [-0.02, 3.55, 41.32], [-1.58, 0.23, 41.32], [-1.58, 2.25, 41.32], [-1.58, 4.85, 41.32], [-0.02, 0.23, 40.06], [-0.02, 3.55, 39.36], [-0.02, 0.23, 38.11], [-1.58, 3.55, 38.11], [-1.58, 5.57, 38.11], [-1.58, 1.53, 38.11], [-0.02, 3.55, 36.85], [-0.02, 0.23, 36.15], [-0.01, 3.56, 34.9], [-1.55, 0.23, 34.85], [-1.55, 2.25, 34.91], [-1.56, 4.86, 34.91], [-0.01, 0.2, 33.49], [-0.01, 3.55, 32.92], [-0.01, 0.23, 31.26], [-1.58, 3.47, 31.7], [-1.65, 5.56, 31.41], [-1.6, 1.49, 31.53], [-0.01, 3.57, 30.38], [-3.15, 0.23, 49.04], [-3.14, 3.55, 47.69], [-4.72, 0.23, 47.93], [-4.71, 2.31, 47.88], [-4.71, 4.79, 47.88], [-3.15, 0.23, 46.53], [-3.15, 3.55, 45.78], [-3.15, 0.23, 44.57], [-4.71, 3.55, 44.5], [-4.71, 5.56, 44.54], [-4.71, 1.54, 44.54], [-3.15, 3.55, 43.27], [-3.15, 0.23, 42.57], [-3.15, 3.55, 41.32], [-4.71, 0.23, 41.32], [-4.71, 2.25, 41.32], [-4.71, 4.85, 41.32], [-3.15, 0.23, 40.06], [-3.15, 3.55, 39.36], [-3.15, 0.23, 38.11], [-4.71, 3.55, 38.11], [-4.71, 5.57, 38.11], [-4.71, 1.53, 38.11], [-3.15, 3.55, 36.85], [-3.15, 0.23, 36.15], [-3.13, 3.55, 34.94], [-4.71, 0.23, 34.86], [-4.71, 2.26, 34.89], [-4.71, 4.85, 34.88], [-3.09, 0.26, 33.6], [-3.04, 3.56, 33.03], [-3.25, 0.32, 31.61], [-4.71, 3.65, 31.95], [-4.71, 5.61, 32.01], [-4.71, 1.65, 31.91], [-3.28, 3.61, 30.59], [-6.28, 0.23, 49.04], [-6.28, 3.55, 47.69], [-7.85, 0.23, 47.93], [-7.84, 2.31, 47.88], [-7.84, 4.79, 47.88], [-6.28, 0.23, 46.53], [-6.28, 3.55, 45.78], [-6.28, 0.23, 44.57], [-7.84, 3.55, 44.5], [-7.84, 5.56, 44.54], [-7.84, 1.54, 44.54], [-6.28, 3.55, 43.27], [-6.28, 0.23, 42.57], [-6.28, 3.55, 41.32], [-7.84, 0.23, 41.32], [-7.84, 2.25, 41.32], [-7.84, 4.85, 41.32], [-6.28, 0.23, 40.06], [-6.28, 3.55, 39.36], [-6.28, 0.23, 38.11], [-7.84, 3.55, 38.11], [-7.84, 5.57, 38.11], [-7.84, 1.53, 38.11], [-6.28, 3.55, 36.85], [-6.28, 0.23, 36.15], [-6.3, 3.55, 34.94], [-7.87, 0.23, 34.85], [-7.87, 2.25, 34.91], [-7.86, 4.86, 34.91], [-6.33, 0.26, 33.61], [-6.38, 3.56, 33.03], [-6.17, 0.32, 31.62], [-7.84, 3.47, 31.69], [-7.76, 5.56, 31.4], [-7.82, 1.49, 31.53], [-6.14, 3.61, 30.59]], "largest_force_eV_per_A": 0.041}, "notes_on_the_results": {"warnings": ["Ca₃PN's bare levels, and so the dipole, are those of its partly filled plane, and may be far from a real surface's. So may the line-up, where the crystals hardly bond.", "In the joined cell, through much of the slab of Ca₃PN, some distances between neighbours have changed by about 0.3 Å beyond any strain, so it may no longer have the structure that is named."]}, "run_times": ["structure search with the learned potential PET-MAD and D3 (178 atoms): 336 s on 16 vCPUs (AMD EPYC).", "r²SCAN+rVV10 potentials and edges of a bulk crystal in our DFT code, 2 runs (5 to 6 atoms): 3 to 4 s each on 16 vCPUs (AMD EPYC).", "HSE06 band edges of a bulk crystal in our DFT code, 2 runs (5 to 6 atoms): 5 to 7 s each on 16 vCPUs (AMD EPYC, Intel Xeon).", "r²SCAN+rVV10 relaxation of a slab in our DFT code, 3 runs (70 to 178 atoms): 83 to 1,313 s each on 16 vCPUs (Intel Xeon).", "r²SCAN+rVV10 single point of a slab in our DFT code, 3 runs (70 to 178 atoms): 49 to 200 s each on 16 vCPUs (Intel Xeon)."]}